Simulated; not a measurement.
{"property": "energy of slip along a plane", "host": "BAs", "host_structure": "zinc-blende", "slip": "slip by 1/2[1 -1 0] on (1 1 1), in the shuffle set", "series": ["The slip by 1/2[1 -1 0] on (1 1 1), in the shuffle set in zinc-blende crystals", "Slip in zinc-blende BAs"], "definition": "It's the generalised stacking-fault energy: the excess over the perfect crystal, for each unit of area, as the crystal above a plane slips on that below. Its highest value is the unstable fault energy, and isn't a dislocation's Peierls barrier. On the straight path the atoms and the cell relax only along the normal. Its second half mirrors its first. On the free path they also relax sideways, at right angles to the vector. No atom relaxes along the vector, and the plane keeps its smallest cell, so a lower route may exist.", "method": "r²SCAN, with plane waves and PAW, in a leaning periodic cell of 16 atoms with no vacuum, and one slip plane in its 22 Å. The learned potential PET-MAD mapped 143 shifts, up to 1.2 Å to either side of the straight path. Its lowest route gave the free path's starts. The plane waves faded out smoothly about a cutoff of 390 eV, with Gaussian smearing of 0.05 eV, and energies are taken to zero width. It was relaxed on 8×8×1 k-points, and its energy is on 14×14×1. The DFT code's search for lower electronic states ran on each final structure, and included magnetic ones. HSE06, PBEsol and LDA repeated the highest points as single points on r²SCAN's structures, at 300, 300 and 300 eV. The structures were scaled by 0.997 for PBEsol and 0.989 for LDA, which brings the pure host to that functional's own volume. HSE06 took the coarser mesh, and its energies add r²SCAN's change from that to the finer one. There is no spin–orbit coupling, and no vibration or temperature. Neighbours are listed out to 2.53 Å, or to 1.22 times the nearest one's distance if that is more.", "known_errors": "The energy of slip hasn't been checked against measurements. Cells half as long again moved six curves' tops by 0.3% on average. A search on a wider grid, with about four times the points, found no lower unbroken path for any of 20 curves drawn at random.", "geometry_r2SCAN": {"vector_in_the_printed_cells_ang": [1.692, -2.93, 0.0], "its_length_ang": 3.383, "gap_between_the_atomic_planes_ang": 2.072}, "straight_path": {"highest_energy_mJ_per_m2": {"r2SCAN": 3134, "HSE06": 3365, "PBEsol": 2940, "LDA": 3037}, "agreement": "The methods agree on the sign. They span 425, or 14% of their mean size.", "its_share_of_the_vector": 0.5, "steepest_slope_r2SCAN_GPa": 32.08, "curve_r2SCAN": {"share_of_the_vector": [0.083, 0.167, 0.25, 0.333, 0.417, 0.5], "energy_mJ_per_m2": [152, 608, 1340, 2228, 2913, 3134], "restoring_stress_GPa": [10.84, 21.38, 29.97, 30.87, 16.07, 0.0], "expansion_along_the_normal_ang": [0.01, 0.02, 0.05, 0.14, 0.3, 0.37], "gap_on_the_mesh_eV": [1.38, 1.12, 0.73, 0.06, 0.0, 0.0], "largest_moment_muB": [0.0, 0.0, 0.0, 0.0, 0.08, 0.13], "shortest_distance_across_the_plane_ang": ["B–As 2.09", "B–As 2.13", "B–As 2.23", "B–As 2.43", "B–As 2.74", "B–As 2.99"]}, "at_the_highest_point_r2SCAN": {"on_the_coarser_mesh_mJ_per_m2": 3146, "nearest_inequivalent_atoms": [{"element": "B", "height_ang": -3.93, "neighbours_ang": "3 As at 2.069, 1 As at 2.109", "bader_charge_e": 0.17, "moment_muB": 0.01}, {"element": "As", "height_ang": -1.82, "neighbours_ang": "3 B at 2.041, 1 B at 2.109", "bader_charge_e": -0.12, "moment_muB": 0.03}, {"element": "B", "height_ang": -1.23, "neighbours_ang": "3 As at 2.041", "bader_charge_e": 0.17, "moment_muB": 0.13}, {"element": "As", "height_ang": 1.23, "neighbours_ang": "3 B at 2.079", "bader_charge_e": -0.21, "moment_muB": -0.06}, {"element": "B", "height_ang": 1.95, "neighbours_ang": "4 As at 2.078", "bader_charge_e": 0.2, "moment_muB": -0.01}, {"element": "As", "height_ang": 4.02, "neighbours_ang": "4 B at 2.075", "bader_charge_e": -0.19, "moment_muB": -0.01}], "cell_ang": [[3.383, 0.0, 0.0], [1.692, 2.93, 0.0], [0.846, 0.488, 22.468]], "atoms_ang": ["As 5.075 2.930 0.858", "B 1.692 0.977 1.550", "As 1.692 0.977 3.623", "B 3.383 1.953 4.312", "As 3.383 1.953 6.388", "B 5.075 2.930 7.070", "As 5.075 2.930 9.178", "B 1.692 0.977 9.769", "As 4.229 2.442 12.238", "B 0.846 0.488 12.950", "As 0.846 0.488 15.027", "B 2.537 1.465 15.726", "As 2.537 1.465 17.795", "B 4.229 2.442 18.491", "As 4.229 2.442 20.562", "B 0.846 0.488 21.255"]}}, "free_path": {"highest_energy_mJ_per_m2": {"r2SCAN": 2962, "HSE06": 3174, "PBEsol": 2732, "LDA": 2818}, "agreement": "The methods agree on the sign. They span 442, or 15% of their mean size.", "its_share_of_the_vector": 0.5, "curve_r2SCAN": {"share_of_the_vector": [0.083, 0.167, 0.25, 0.333, 0.417, 0.5, 0.583, 0.667, 0.75, 0.833, 0.917], "energy_mJ_per_m2": [152, 604, 1322, 2181, 2794, 2962, 2794, 2181, 1322, 604, 152], "restoring_stress_GPa": [10.8, 21.1, 29.24, 28.97, 13.63, 0.0, -13.63, -28.96, -29.25, -21.1, -10.8], "expansion_along_the_normal_ang": [0.01, 0.02, 0.04, 0.12, 0.25, 0.3, 0.25, 0.12, 0.04, 0.02, 0.01], "move_to_the_side_ang": [-0.01, -0.06, -0.12, -0.24, -0.41, -0.57, -0.41, -0.24, -0.12, -0.06, -0.01], "gap_on_the_mesh_eV": [1.38, 1.09, 0.64, 0.0, 0.0, 0.0, 0.0, 0.0, 0.64, 1.09, 1.38], "largest_moment_muB": [0.0, 0.0, 0.0, 0.0, 0.07, 0.09, 0.07, 0.0, 0.0, 0.0, 0.0], "shortest_distance_across_the_plane_ang": ["B–As 2.09", "B–As 2.13", "B–As 2.23", "B–As 2.42", "B–As 2.71", "B–As 2.96", "B–As 2.71", "B–As 2.42", "B–As 2.23", "B–As 2.13", "B–As 2.09"]}, "at_the_highest_point_r2SCAN": {"on_the_coarser_mesh_mJ_per_m2": 2983, "nearest_inequivalent_atoms": [{"element": "B", "height_ang": -3.89, "neighbours_ang": "3 As at 2.070, 1 As at 2.102", "bader_charge_e": 0.18, "moment_muB": 0.01}, {"element": "As", "height_ang": -1.79, "neighbours_ang": "1 B at 2.028, 2 B at 2.050, 1 B at 2.102", "bader_charge_e": -0.13, "moment_muB": 0.02}, {"element": "B", "height_ang": -1.19, "neighbours_ang": "1 As at 2.028, 2 As at 2.050", "bader_charge_e": 0.16, "moment_muB": 0.09}, {"element": "As", "height_ang": 1.19, "neighbours_ang": "1 B at 2.069, 2 B at 2.089", "bader_charge_e": -0.2, "moment_muB": -0.04}, {"element": "B", "height_ang": 1.92, "neighbours_ang": "2 As at 2.069, 2 As at 2.089", "bader_charge_e": 0.19, "moment_muB": -0.0}, {"element": "As", "height_ang": 3.99, "neighbours_ang": "2 B at 2.072, 2 B at 2.076", "bader_charge_e": -0.19, "moment_muB": -0.01}], "cell_ang": [[3.383, 0.0, 0.0], [1.692, 2.93, 0.0], [0.352, 0.203, 22.394]], "atoms_ang": ["As 5.226 3.017 0.895", "B 1.843 1.064 1.586", "As 1.842 1.064 3.659", "B 3.534 2.040 4.349", "As 3.535 2.041 6.424", "B 5.227 3.018 7.109", "As 5.172 2.986 9.210", "B 1.775 1.025 9.808", "As 3.909 2.257 12.194", "B 0.514 0.297 12.916", "As 0.505 0.291 14.986", "B 2.196 1.268 15.688", "As 2.195 1.267 17.756", "B 3.887 2.244 18.453", "As 3.887 2.244 20.523", "B 0.504 0.291 21.217"]}}, "perfect_crystal_r2SCAN": {"space_group": "F-43m (216)", "unstrained_cell_to_which_the_indices_refer": {"a_ang": 4.785, "b_ang": 4.785, "c_ang": 4.785, "alpha": 90.0, "beta": 90.0, "gamma": 90.0}, "bulk_modulus_at_fixed_shape_and_sites_GPa": 141, "unstrained_gap_eV": 1.38, "atoms": [{"element": "As", "neighbours_ang": "4 B at 2.072", "bader_charge_e": -0.21}, {"element": "B", "neighbours_ang": "4 As at 2.072", "bader_charge_e": 0.21}]}, "run_times": ["r²SCAN relaxation of the perfect crystal, in the DFT code (2 atoms): 7 s on 8 vCPUs (AMD EPYC).", "a search of paths of slip on the learned potential PET-MAD (10 atoms): 35 s on 16 vCPUs (AMD EPYC).", "r²SCAN single points of the perfect crystal, in the DFT code (16 atoms): 107 s on 8 vCPUs (Intel Xeon).", "r²SCAN relaxations and single points along a slip, in the DFT code, 3 runs (16 atoms): 220 to 2,450 s each on 16 vCPUs (AMD EPYC, Intel Xeon, Intel Xeon Platinum 8259CL).", "HSE06 single points on r²SCAN's structures, in the DFT code (16 atoms): 323 s on 16 vCPUs (AMD EPYC 9755).", "PBEsol search for the perfect crystal's volume, in the DFT code (2 atoms): 7 s on 8 vCPUs (AMD EPYC).", "PBEsol single points on r²SCAN's structures, in the DFT code (16 atoms): 43 s on 16 vCPUs (Intel Xeon 6975P-C).", "LDA search for the perfect crystal's volume, in the DFT code (2 atoms): 5 s on 8 vCPUs (Intel Xeon).", "LDA single points on r²SCAN's structures, in the DFT code (16 atoms): 55 s on 16 vCPUs (Intel Xeon)."]}